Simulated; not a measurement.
{"formula": "FrKSnS3", "space_group": "C2/m", "property": "Bader charges", "method": {"name": "r²SCAN+rVV10, with Bader's analysis of the density", "program": "our DFT code", "known_error": "In our tests on over 100 crystals, our DFT code's and VASP's mean charges of an element differed by 0.01 e in the median, and by about 0.3 e at most, in perchlorates, where our DFT code's match a calculation with all the electrons."}, "notes": ["Sites are numbered by element in the order of the structure's list, and are given only where an element's atoms differ by 0.05 e or more.", "A Bader charge is not an oxidation state: in a salt it's usually smaller, and in an alloy it also counts how the atoms share the space.", "Our own script averages the atoms' charges, and gives any maximum of the density on a bond between two like atoms of a non-metal or metalloid to those atoms.", "The values leave out spin–orbit coupling.", "The remaining notes are on the crystal's structure and ground state.", "Nearly all the compounds of Fr from which the hull is built are copies of like elements' compounds, so a missing competing phase is likelier than usual.", "The gap in r²SCAN+rVV10 is typically 20 to 30% too narrow, by our tests."], "values": {"mean_charges_e": {"Fr": 0.82, "K": 0.84, "Sn": 1.55, "S": -1.07}, "charges_of_unlike_sites_e": {"S1": -1.02, "S2": -1.09, "S3": -1.11}, "mean_basin_volumes_Å3": {"Fr": 43.4, "K": 22.7, "Sn": 18.8, "S": 37.8}}, "structure": {"cell": {"a": 14.101, "b": 7.081, "c": 10.151, "beta": 128.35}, "sites": [["Fr", "4i", 0.1912, 0, 0.8208], ["K", "4i", 0.4201, 0, 0.6409], ["Sn", "4i", 0.1322, 0, 0.2003], ["S", "4g", 0, 0.2551, 0], ["S", "4i", 0.1311, 0, 0.4291], ["S", "4i", 0.3209, 0, 0.2592]], "relaxed_in": "r²SCAN+rVV10", "starting_structure": "a guess, made by putting other elements into another crystal's structure, with its cell estimated from like compounds, by learned potentials and a fit to DFT's volumes"}, "ground_state": {"method": "r²SCAN+rVV10", "program": "our DFT code", "energy_above_hull_meV_per_atom": 0, "magnetic_order": "none"}, "notes_on_the_results": {"notes": ["The remaining notes are on the crystal's structure and ground state.", "The crystal's relaxation began in space group P-1 with 12 atoms in the primitive cell, and ended within 0.03 Å of the higher symmetry of space group C2/m."]}, "run_times": {"this_property": ["Our DFT code, r²SCAN+rVV10 single point with Bader charges (12 atoms, 120 k-points): 35 s on 16 vCPUs (Intel Xeon)."]}}